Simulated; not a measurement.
{"material": "P6/mmm TiB₂(0001) on R-3c CaCO₃(0001)", "family": "metals on semiconductors and insulators", "design": {"substrate": "CaCO3", "film": "TiB2", "fit": 1}, "method": "One abrupt interface between two stoichiometric slabs in vacuum, at 0 K, with the film strained to the substrate. Indices are on the axes of each space group's standard setting. Each crystal was relaxed beforehand in r²SCAN+rVV10 in VASP. The learned potential PET-MAD ranked its faces and endings, and with D3 chose the arrangement, and but for magnetic metals and some other magnets set the film's thinning and inner displacements and each slab's far face, which DFT holds as they are. r²SCAN+rVV10 in our DFT code (PAW, 480 eV, dipole correction) relaxed up to 6 Å on each side of the interface, and the same atoms of each slab alone, for up to three pairs of endings. The values are those of the pair with the highest work of separation less the cost of its two cuts, which is the potential's less what the bare slabs gain in DFT. Band edges are those of the unstrained bulk crystals in HSE06, plus any spin–orbit shift from r²SCAN in VASP, lined up by the atoms' potentials in each slab's middle, and followed to the interface along any field there.", "check_against_measurements": {"summary": "The barriers were compared with published measurements on 249 pairs, whatever face was measured and with a pair's two barriers related by its measured gap, and were 0.45 eV off for electrons and 0.53 for holes (root mean square), with the largest misses on wide gaps. Their differences between two substrates under one metal beat predicting none, though for electrons only narrowly without the gaps of over 5 eV, but those between two metals on one substrate didn't: they were 0.44 eV off against 0.38, though 70% of those measured at 0.2 eV or more had the right sign. The works were compared with those of 62 pairs, mostly from liquid drops on ceramics or glass and then raised by 28% (the median by which the solid metals' calculated surface energies exceed their liquids' measured surface tensions), and were 0.76 J/m² too high on average, most of all on nitrides, SiC and diamond, and their differences were worse than predicting none (1.04 against 0.54 J/m²). The dipole is unchecked. Where two metals' barriers were calculated to differ by 0.65 eV or more, the measured difference was typically a third of that, so a ranking of metals is the calculation's, and may not hold in real contacts. The 25 electron barriers that were calculated at 0.6 eV or less, with 1.5 eV or more for holes, were 0.5 eV too low on average. About a fifth of the library was added after this comparison: most of its magnets, ordered alloys and semimetals, every crystal of over 24 atoms, and those with Pr, Nd or a noble gas. Eleven electron barriers with those metals, seven of them Cr's, were then 0.77 eV off, or 0.43 without Cr on BN, which was 2.2 eV too low. Three more were stopped unfinished.", "properties": {"electron barrier": {"bar": "missed, with an error in a change of substrate of 0.63 eV, against a bar of 0.40 and 1.31 for predicting no change", "least_change_taken_as_resolved": "0.65 eV"}, "hole barrier": {"bar": "missed, with an error in a change of substrate of 0.80 eV, against a bar of 0.40 and 1.71 for predicting no change", "least_change_taken_as_resolved": "0.8 eV"}}, "failed": {"a barrier's change between two metals on one substrate": "an error of 0.44 eV, against a bar of 0.40 and 0.38 for predicting no change", "work of separation": "an error in a change of 1.04 J/m², against a bar of 0.45 and 0.54 for predicting no change"}}, "known_limit": "Against measurements of liquid metals on crystals with a gap, this method's works of separation did worse than predicting no change. They are those of ideal, clean faces, and can be many times the measured ones, above all on diamond, SiC and nitrides. Our DFT code often warns that a k-mesh, which is shifted off Γ, lacks the crystal's symmetry. For 107 bulk crystals with that warning, the HSE06 gaps were within 0.1 eV of VASP's. Its effect on the slabs is untested.", "warnings": ["Nothing tests how far the two crystals would react in time, or whether this interface could be grown. Other faces, endings or oxygen contents can give very different values."], "caution": "Some of these results are doubtful; see the notes after them.", "substrate": {"formula": "CaCO3", "space_group": "R-3c", "lattice_lengths_A": [5.006, 5.006, 16.782], "face": "(0001)", "cells_in_the_ending": 2, "outer_planes_before_relaxing": "Ca, C₂O₆ at 1.4 Å, Ca₂ at 2.8 Å", "on_the_relaxed_bare_face": "each element's outermost atom lies at a depth of 0.0 Å for Ca, 0.1 Å for O and 0.4 Å for C", "hse06_gap_eV": 7.13, "r2scan_rvv10_gap_without_spin_orbit_coupling_eV": 5.76, "spin_orbit_coupling_included": false, "bare_ionisation_energy_eV": 5.81, "bare_electron_affinity_eV": -1.32}, "film": {"formula": "TiB2", "space_group": "P6/mmm", "lattice_lengths_A": [3.026, 3.026, 3.219], "face": "(0001)", "cells_in_the_ending": 1, "outer_planes_before_relaxing": "Ti, B₂ at 1.6 Å", "on_the_relaxed_bare_face": "each element's outermost atom lies at a depth of 0.0 Å for Ti and 1.6 Å for B", "note": "The lattice lengths are the unstrained crystal's, and the bare levels the strained film's.", "bare_work_function_eV": 4.96}, "fit": "6 cells of TiB₂(0001) on 2 of CaCO₃(0001), with [1-100] along [11-20], in 43.4 Å² and 142 atoms; the film is strained by −4.5% and −4.5% in the plane and +2.1% along its normal", "values": {"electron_barrier_eV": 1.72, "hole_barrier_eV": 5.41, "work_of_separation_J_per_m2": 2.55, "shortest_distance_across_A": 1.96, "interface_dipole_eV": 4.56}, "standard_errors": {}, "definitions": {"electron_barrier_eV": "The substrate's conduction edge less the Fermi level.", "hole_barrier_eV": "The Fermi level less the substrate's valence edge.", "work_of_separation_J_per_m2": "The energy to part the interface into two relaxed slabs, with the film still strained.", "shortest_distance_across_A": "The shortest distance between an atom of the substrate and one of the film.", "interface_dipole_eV": "How far joining raises the film's levels against the substrate's, from where a common vacuum level puts them."}, "search": ["the learned potential PET-MAD, with D3's dispersion, relaxed 32 placings of 4 pairs of endings, and has a work of separation of 3.24 J/m² for this one", "CaCO₃(0001) is made neutral by a partly filled outer plane, and ends, before relaxing and in 2 cells of its face, in Ca, C₂O₆ at 1.4 Å, Ca₂ at 2.8 Å", "TiB₂ ends, before relaxing and in one cell of its face, in Ti, B₂ at 1.6 Å"], "other_endings": ["in the same DFT with CaCO₃ ending in CO₃, Ca₂ at 1.4 Å, C₂O₆ at 2.8 Å, which ranks 0.41 J/m² behind: electron barrier 2.18 eV, hole barrier 4.95 eV, dipole +2.44 eV and work of separation 2.05 J/m², with a bare ionisation energy of 7.47 eV for CaCO₃ and Ti–O nearest across (its joined cell's furthest atom, of O, moved 1.86 Å; less sure, for a rearranged joined cell and the start of a reaction or of mixing)"], "bonding": "shortest distance across 1.96 Å (Ti–O, the film's atom first); contacts within 1.17 times their covalent radii and 0.7 Å of both atoms' shortest: Ti–O 18.4 per nm² at 1.96–2.11 Å, Ti–C 13.8 per nm² at 2.19–2.41 Å", "structure": {"cell_A": [[-2.503, 4.336, 0.0], [-7.51, -4.336, 0.0], [0.0, 0.0, 44.8]], "symbols": "Ca C O O O C O O O Ca Ca C O O O C O O O Ca Ca C O O O C O O O Ca Ca C O O O C O O O Ca Ca C O O O C O O O Ca Ca C O O O C O O O Ca Ca C O O O C O O O Ca B B Ti B B Ti B B Ti B B Ti B B Ti B B Ti B B Ti B B Ti B B Ti B B Ti B B Ti B B Ti B B Ti B B Ti B B Ti B B Ti B B Ti B B Ti B B Ti B B Ti B B Ti B B Ti B B Ti B B Ti", "substrate_atoms": 70, "positions_from_the_learned_potential_A": [[-2.51, -1.34, 6.97], [-7.14, 1.37, 7.46], [-3.46, 0.59, 7.6], [-5.98, 0.97, 7.01], [-2.8, 2.7, 7.55], [-2.48, 1.45, 7.57], [-7.89, 0.55, 8.07], [-1.29, 1.03, 7.49], [-4.88, -1.71, 7.33], [-5.26, -0.14, 8.93], [-9.86, 0.07, 9.0], [-7.52, -1.47, 10.52], [-1.87, -0.38, 10.34], [-8.8, -1.45, 10.44], [-4.36, 1.72, 10.28], [-5.0, 2.84, 10.28], [-6.85, -0.39, 10.61], [-3.79, -1.52, 10.21], [-6.9, -2.6, 10.51], [-2.5, 1.45, 11.8], [-7.51, 1.45, 11.8], [-5.01, -0.0, 13.19], [-3.15, 3.22, 13.19], [-3.72, -0.0, 13.19], [-8.16, -3.22, 13.19], [-10.01, -0.0, 13.19], [-5.65, -1.12, 13.19], [-8.72, -0.0, 13.19], [-5.65, 1.12, 13.19], [-5.01, 2.89, 14.59], [-7.51, -1.45, 14.59], [-7.51, 1.45, 15.99], [-1.86, 2.56, 15.99], [-6.3, -2.89, 15.99], [-1.86, 0.33, 15.99], [-2.5, 1.45, 15.99], [-4.36, -1.77, 15.99], [-3.79, 1.45, 15.99], [-6.86, 0.33, 15.99], [-10.01, -0.0, 17.39], [-5.01, -0.0, 17.39], [-5.01, 2.89, 18.79], [-8.16, -2.56, 18.79], [-3.72, 2.89, 18.79], [-8.16, -0.33, 18.79], [-7.51, -1.45, 18.79], [-5.65, 1.77, 18.79], [-6.22, -1.45, 18.79], [-3.15, -0.33, 18.79], [-2.55, 1.45, 20.08], [-7.47, 1.43, 20.15], [-4.96, -0.11, 21.47], [-6.65, -3.35, 21.67], [-6.24, -0.25, 21.52], [-2.35, 3.19, 21.76], [-7.58, -4.2, 21.72], [-4.45, 1.08, 21.56], [-1.3, 0.52, 21.8], [-4.18, -1.12, 21.54], [-7.91, -1.61, 22.96], [-4.5, 2.9, 22.99], [-1.7, 0.19, 24.99], [-8.46, 0.26, 24.47], [-1.27, 1.44, 24.57], [-6.18, -1.78, 24.45], [-5.37, -2.88, 24.76], [-2.95, -0.12, 24.46], [-6.62, 1.6, 24.25], [-4.34, 1.73, 25.26], [-5.03, -0.01, 23.87], [-6.89, 0.16, 37.83], [-7.72, -1.28, 37.83], [-6.05, -1.28, 36.27], [-6.89, 0.17, 34.62], [-7.72, -1.28, 34.62], [-6.05, -1.28, 32.99], [-6.89, 0.17, 31.34], [-7.72, -1.28, 31.34], [-6.05, -1.28, 29.71], [-6.88, 0.17, 28.07], [-7.72, -1.28, 28.09], [-6.05, -1.36, 26.48], [-1.88, 3.06, 37.83], [-2.72, 1.61, 37.83], [-1.05, 1.61, 36.27], [-1.88, 3.06, 34.62], [-2.71, 1.61, 34.62], [-1.04, 1.61, 32.99], [-1.88, 3.06, 31.34], [-2.71, 1.61, 31.34], [-1.04, 1.62, 29.72], [-1.88, 3.06, 28.09], [-2.72, 1.61, 28.09], [-1.06, 1.61, 26.5], [-6.89, -2.73, 37.83], [-0.21, 0.16, 37.83], [-8.56, 0.16, 36.27], [-6.89, -2.72, 34.62], [-0.21, 0.17, 34.62], [-8.55, 0.17, 32.99], [-6.89, -2.72, 31.34], [-0.21, 0.17, 31.34], [-8.55, 0.16, 29.72], [-6.88, -2.73, 28.1], [-0.21, 0.17, 28.09], [-8.53, 0.17, 26.45], [-4.38, 1.61, 37.83], [-5.22, 0.16, 37.83], [-3.55, 0.16, 36.27], [-4.38, 1.61, 34.62], [-5.22, 0.17, 34.62], [-3.55, 0.17, 32.99], [-4.38, 1.61, 31.34], [-5.22, 0.17, 31.34], [-3.56, 0.16, 29.71], [-4.39, 1.61, 28.11], [-5.22, 0.17, 28.05], [-3.53, 0.23, 26.45], [-1.88, 0.16, 37.83], [-2.72, -1.28, 37.83], [-3.55, 3.06, 36.27], [-1.88, 0.17, 34.62], [-2.71, -1.28, 34.62], [-3.55, 3.06, 32.99], [-1.88, 0.17, 31.34], [-2.71, -1.28, 31.34], [-3.55, 3.06, 29.71], [-1.88, 0.17, 28.13], [-2.72, -1.28, 28.05], [-3.59, 3.09, 26.47], [-4.38, -1.28, 37.83], [-5.22, -2.73, 37.83], [-6.05, 1.61, 36.27], [-4.38, -1.28, 34.62], [-5.22, -2.72, 34.62], [-6.05, 1.61, 32.99], [-4.38, -1.28, 31.34], [-5.22, -2.72, 31.34], [-6.05, 1.61, 29.71], [-4.38, -1.28, 28.06], [-5.21, -2.73, 28.1], [-6.07, 1.61, 26.35]], "relaxed_positions_A": [[-2.51, -1.34, 6.97], [-7.14, 1.37, 7.46], [-3.46, 0.59, 7.6], [-5.98, 0.97, 7.01], [-2.8, 2.7, 7.55], [-2.48, 1.45, 7.57], [-7.89, 0.55, 8.07], [-1.29, 1.03, 7.49], [-4.88, -1.71, 7.33], [-5.26, -0.14, 8.93], [-9.86, 0.07, 9.0], [-7.52, -1.47, 10.52], [-1.87, -0.38, 10.34], [-8.8, -1.45, 10.44], [-4.36, 1.72, 10.28], [-5.0, 2.84, 10.28], [-6.85, -0.39, 10.61], [-3.79, -1.52, 10.21], [-6.9, -2.6, 10.51], [-2.5, 1.45, 11.8], [-7.51, 1.45, 11.8], [-5.01, 0.0, 13.19], [-3.15, 3.22, 13.19], [-3.72, 0.0, 13.19], [-8.16, -3.22, 13.19], [-10.01, 0.0, 13.19], [-5.65, -1.12, 13.19], [-8.72, 0.0, 13.19], [-5.65, 1.12, 13.19], [-5.01, 2.89, 14.59], [-7.51, -1.45, 14.59], [-7.51, 1.45, 15.99], [-1.86, 2.56, 15.99], [-6.3, -2.89, 15.99], [-1.86, 0.33, 15.99], [-2.5, 1.45, 15.99], [-4.36, -1.77, 15.99], [-3.79, 1.45, 15.99], [-6.86, 0.33, 15.99], [-10.01, 0.0, 17.39], [-5.01, 0.0, 17.39], [-5.01, 2.89, 18.79], [-8.16, -2.56, 18.79], [-3.72, 2.89, 18.79], [-8.16, -0.33, 18.79], [-7.51, -1.45, 18.79], [-5.65, 1.77, 18.79], [-6.22, -1.45, 18.79], [-3.15, -0.33, 18.79], [-2.56, 1.45, 20.16], [-7.46, 1.44, 20.24], [-5.0, -0.07, 21.44], [-6.75, -3.27, 21.6], [-6.28, -0.22, 21.5], [-2.28, 3.22, 21.71], [-7.62, -4.19, 21.67], [-4.5, 1.13, 21.51], [-1.35, 0.43, 21.79], [-4.22, -1.08, 21.49], [-7.91, -1.57, 23.05], [-4.36, 2.83, 23.15], [-1.66, 0.19, 24.94], [-8.44, 0.24, 24.46], [-1.31, 1.48, 24.56], [-6.16, -1.79, 24.44], [-5.36, -2.89, 24.77], [-2.92, -0.17, 24.46], [-6.58, 1.59, 24.28], [-4.29, 1.73, 25.24], [-4.99, -0.06, 23.88], [-6.87, 0.16, 37.85], [-7.7, -1.29, 37.85], [-6.03, -1.29, 36.29], [-6.87, 0.16, 34.64], [-7.7, -1.29, 34.64], [-6.03, -1.29, 33.01], [-6.87, 0.16, 31.36], [-7.7, -1.29, 31.36], [-6.03, -1.28, 29.72], [-6.86, 0.17, 28.05], [-7.7, -1.28, 28.08], [-6.03, -1.35, 26.49], [-1.86, 3.05, 37.85], [-2.7, 1.6, 37.85], [-1.03, 1.6, 36.29], [-1.86, 3.05, 34.64], [-2.69, 1.6, 34.64], [-1.02, 1.61, 33.01], [-1.86, 3.05, 31.36], [-2.69, 1.61, 31.36], [-1.03, 1.61, 29.73], [-1.86, 3.05, 28.08], [-2.7, 1.6, 28.09], [-1.06, 1.59, 26.51], [-6.87, -2.73, 37.85], [-0.19, 0.16, 37.85], [-8.54, 0.16, 36.29], [-6.87, -2.73, 34.64], [-0.19, 0.16, 34.64], [-8.53, 0.16, 33.01], [-6.87, -2.73, 31.36], [-0.19, 0.16, 31.36], [-8.53, 0.16, 29.73], [-6.86, -2.73, 28.09], [-0.19, 0.16, 28.08], [-8.52, 0.15, 26.46], [-4.36, 1.6, 37.85], [-5.2, 0.16, 37.85], [-3.53, 0.16, 36.29], [-4.36, 1.6, 34.64], [-5.2, 0.16, 34.64], [-3.53, 0.16, 33.01], [-4.36, 1.61, 31.36], [-5.2, 0.16, 31.36], [-3.54, 0.15, 29.73], [-4.37, 1.6, 28.1], [-5.2, 0.16, 28.04], [-3.51, 0.21, 26.45], [-1.86, 0.16, 37.85], [-2.7, -1.29, 37.85], [-3.53, 3.05, 36.29], [-1.86, 0.16, 34.64], [-2.69, -1.29, 34.64], [-3.53, 3.05, 33.01], [-1.86, 0.16, 31.36], [-2.69, -1.29, 31.36], [-3.53, 3.05, 29.73], [-1.86, 0.16, 28.12], [-2.69, -1.29, 28.05], [-3.54, 3.08, 26.46], [-4.36, -1.29, 37.85], [-5.2, -2.73, 37.85], [-6.03, 1.6, 36.29], [-4.36, -1.29, 34.64], [-5.2, -2.73, 34.64], [-6.03, 1.61, 33.01], [-4.36, -1.29, 31.36], [-5.2, -2.73, 31.36], [-6.03, 1.61, 29.73], [-4.36, -1.29, 28.04], [-5.19, -2.73, 28.08], [-6.02, 1.61, 26.31]], "largest_force_eV_per_A": 0.054}, "notes_on_the_results": {"warnings": ["CaCO₃'s bare levels, and so the dipole, are those of its partly filled plane, and may be far from a real surface's. So may the line-up, where the crystals hardly bond.", "The joined cell has rearranged, moving an atom of Ca in CaCO₃ by 1.9 Å, and another search could end elsewhere.", "The crystals have begun to react or mix, and the values include that. These atoms have lost at least half of their shortest bonds to their own crystal, and are bonded to the other: 1 O of CaCO₃ (from C to Ti)."]}, "run_times": ["structure search with the learned potential PET-MAD and D3 (142 atoms): 494 s on 16 vCPUs (Intel Xeon).", "r²SCAN+rVV10 potentials and edges of a bulk crystal in our DFT code (10 atoms): 12 s on 16 vCPUs (Intel Xeon).", "HSE06 band edges of a bulk crystal in our DFT code (10 atoms): 6 s on 16 vCPUs (AMD EPYC).", "r²SCAN+rVV10 relaxation of a slab in our DFT code, 5 runs (70 to 142 atoms): 44 to 1,023 s each on 16 vCPUs (AMD EPYC, Intel Xeon).", "r²SCAN+rVV10 single point of a slab in our DFT code, 5 runs (70 to 142 atoms): 59 to 403 s each on 16 vCPUs (AMD EPYC, Intel Xeon)."]}